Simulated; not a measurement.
{"formula": "KTaSi3O9", "space_group": "P-6c2", "property": "Bader charges", "method": {"name": "r²SCAN, with Bader's analysis of the density", "program": "our DFT code", "known_error": "In our tests on over 100 crystals, our DFT code's and VASP's mean charges of an element differed by 0.01 e in the median, and by about 0.3 e at most, in perchlorates, where our DFT code's match a calculation with all the electrons."}, "notes": ["Sites are numbered by element in the order of the structure's list, and are given only where an element's atoms differ by 0.05 e or more.", "A Bader charge is not an oxidation state: in a salt it's usually smaller, and in an alloy it also counts how the atoms share the space.", "Our own script averages the atoms' charges, and gives any maximum of the density on a bond between two like atoms of a non-metal or metalloid to those atoms.", "The values leave out spin–orbit coupling.", "The remaining notes are on the crystal's structure and ground state.", "In a wide-gap oxide of Ti, V, Nb, Ta, Mo or W, the gap in r²SCAN is typically 0 to 15% below the measured edge of absorption, by our tests.", "With spin–orbit coupling a gap in r²SCAN is usually too narrow, so it needn't be nearer the real one than the gap without."], "structure": {"cell": {"a": 6.783, "c": 9.838}, "sites": [["K", "2a", 0, 0, 0], ["Ta", "2c", "1/3", "2/3", 0], ["Si", "6k", 0.4525, 0.052, 0.25], ["O", "6k", 0.4184, 0.2739, 0.25], ["O", "12l", 0.0948, 0.429, 0.1151]], "relaxed_in": "r²SCAN", "starting_structure": "a guess, made by putting other elements into another crystal's structure, and relaxing or resizing it with learned potentials"}, "values": {"mean_charges_e": {"K": 0.91, "Ta": 3.16, "Si": 3.34, "O": -1.56}, "charges_of_unlike_sites_e": {"O1": -1.69, "O2": -1.5}, "mean_basin_volumes_Å3": {"K": 21.3, "Ta": 8.8, "Si": 2.8, "O": 16.9}}, "ground_state": {"method": "r²SCAN", "program": "our DFT code", "energy_above_hull_meV_per_atom": 0, "magnetic_order": "none"}, "notes_on_the_results": {"notes": ["The basins leave out 3% of the cell, where the density is under 0.001 electrons per bohr³."]}, "run_times": {"this_property": ["Our DFT code, r²SCAN single point with Bader charges (28 atoms, 144 k-points): 51 s on 4 vCPUs (Intel Xeon)."]}}